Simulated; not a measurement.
{"reaction": "SiH2I2 + Si2H6 → SiH3SiHI2 + SiH4", "what": "Silylation in the gas: H on Si changes places with SiH3 on the Si of Si2H6.", "about": "One reaction of two uncharged molecules in the gas. The first is a precursor for atomic layer or chemical vapour deposition, a fragment of one or the product of its earlier exchanges, and the other a co-reactant, etchant, by-product or radical that it may meet. Such reactions run where doses overlap, and are only analogues of those on a surface. The reaction was listed by rule, so the same pair may react faster in another way, and its molecules may never have been made. Each is taken as a monomer, though some, such as BH3 and many of Al's, dimerise. Formulas show which atoms are joined, and no multiple bonds.", "method": {"program": "PySCF 2.15.1, in Gaussian basis sets with density fitting. Elements beyond Kr have scalar-relativistic core potentials, and lighter ones no relativity.", "search": "The learned potential OrbMol-v2 searched each molecule's shapes, conformers and spins. It sought the path from random guesses with the bonds half made, and by drawing the free molecules together, and followed each saddle down on both sides. Isomers of one complex are taken to interconvert freely.", "structures": "The lowest few forms of each molecule and the lowest path's saddles were relaxed in ωB97X-D3(BJ), in def2-TZVP with def2-SVP on C and H. So were that path's intermediates, and the reactants' complex and the deepest one where the potential binds them by over 34 kJ/mol, in one whole spin. That functional also gave the harmonic vibrations (by finite differences), the dipoles, the Mayer bond orders and the Hirshfeld charges, whose free atoms are spherical, spin-restricted Hartree–Fock ones.", "energies": "Single points on those structures in def2-TZVPD, with no counterpoise correction. ωB97M-V is the main method, and each molecule has the spin that is lowest in it. Open shells are unrestricted, and so is a singlet saddle, pair's complex or molecule with a partly filled d shell, where ωB97X-D3(BJ) finds that lower. Those states were tested for stability only in that functional, from which the others start. The d⁰ molecules of Cr, Ru and Os were tested too, unless a doubt says otherwise, but are taken as open shells only where all four functionals prefer that by 8 kJ/mol or more, since exact exchange favours it. Other singlet molecules are restricted and untested. r²SCAN has no exact exchange, and usually puts barriers too low. Spin–orbit coupling is left out, but for the levels of free O, OH and halogen atoms, which are from separate first-order PBE0 runs in our DFT code.", "CCSD(T)": "On restricted Hartree–Fock orbitals with a frozen core, in def2-TZVPP, plus MP2's change on going to def2-QZVPP. It isn't extrapolated to a complete basis. Transition metals' outer s and p shells, and the d shells of Ga to Br and In to I, are correlated in these valence bases with no counterpoise correction, which overbinds their saddles and complexes (by up to 26 kJ/mol, or 39%, in a few tests in MP2).", "thermal_terms": "Ideal gases at 1 bar, of rigid rotors with unscaled harmonic vibrations, each in one conformer. The entropy of modes under about 100 cm⁻¹ is damped by Grimme's formula. All the methods share these terms.", "rates": "Transition-state theory from the free reactants over each saddle, with Eckart's tunnelling. That is in series with their meeting, as hard spheres 5 Å across, and with the products' parting, by detailed balance with such a meeting (or for a single product, with its falling apart at kT/h). They're forward rates, in the limit of high pressure, with any complex in a steady state. An error of 10 kJ/mol changes one eightfold at 300 °C. The shared entropies' error can be tenfold too, and isn't in the spread."}, "known_errors": ["Against measurements on small molecules, ωB97M-V missed three of our five marks. Its reaction enthalpies are off by 7 kJ/mol on average (8%) in 27 cases with no transition metal, which passed, and by 20 (24%) in 14 with one, which missed. Its 16 rates of abstraction are off threefold on average, which passed. Its 12 other rates are off twentyfold, and their changes between like cases by 106%, which missed. The worst are its only two of transition metals: Ti(NMe2)4 with NH3 is ten million times too slow, for no known reason, and Fe(CO)4 with H2, which changes spin, 20,000 times too fast. Its 20 activation energies are off by 7 kJ/mol (42%), which missed. In that order CCSD(T), which lacks that Ti case, is off by 6%, 16%, elevenfold, eightfold and 21%. Four more cases have no calculated rate. Nearly all the rates are of silanes and germanes, and none is of Mo, W, Ru, Rh or Ir, nor of an exchange between centres, a silylation, an addition to an oxo or a transfer of O.", "In 47 random cases with a rate, most of them small, a separate search from other random starts gave one over ten times higher in 1 (2%), by 300,000 times, and over ten times lower in 2.", "DFT refines only the potential's lowest saddle for a stage, unless that fails. "], "molecules": {"SiH2I2": {"spin": "singlet", "reacting_bonds": ["Si–H 1.48 Å, order 0.94"], "charges_e": ["Si +0.24"], "dipole_D": 0.84, "symmetry_number": 2}, "Si2H6": {"spin": "singlet", "reacting_bonds": ["Si–Si 2.33 Å, order 0.95"], "charges_e": ["Si +0.20"], "dipole_D": 0.0, "symmetry_number": 6}, "SiH3SiHI2": {"spin": "singlet", "reacting_bonds": ["Si–Si 2.32 Å, order 0.93"], "charges_e": ["Si +0.16"], "dipole_D": 1.24, "symmetry_number": 1}, "SiH4": {"spin": "singlet", "reacting_bonds": ["Si–H 1.48 Å, order 0.96"], "charges_e": ["Si +0.29"], "dipole_D": 0.0, "symmetry_number": 12}}, "reaction_enthalpy_at_298_K_kJ_mol": {"ωB97M-V": -9.0, "PW6B95-D3(BJ)": -10.3, "PBE0-D3(BJ)": -9.4, "r²SCAN-D4": -7.9, "CCSD(T)": -10.4, "range": "2.5 kJ/mol, 27% of their mean size", "signs": "agree"}, "of_which_zero_point_kJ_mol": -2.0, "reaction_entropy_at_298_K_J_mol_K": -6.3, "ωB97M-V_reaction_free_energy_at_1_bar_kJ_mol": {"100 °C": -6.2, "200 °C": -5.0, "300 °C": -3.6, "400 °C": -2.1}, "paths": [{"whole_spin": "singlet", "tries": 192, "path": "The lowest found. A lower one may exist.", "stages": [{"saddle_between": "the reactants' complex and the products' complex, by descents in DFT", "imaginary_mode_cm-1": "269i", "enthalpy_over_the_free_reactants_at_298_K_kJ_mol": {"ωB97M-V": 242.3, "PW6B95-D3(BJ)": 217.0, "PBE0-D3(BJ)": 213.3, "r²SCAN-D4": 224.4, "CCSD(T)": 248.2, "range": "34.9 kJ/mol, 15% of their mean size", "signs": "agree"}, "of_which_zero_point_kJ_mol": 8.4, "entropy_at_298_K_J_mol_K": -172.6, "parting": ["Si–H 1.59 Å, order 0.54", "Si–Si 2.54 Å, order 0.52"], "forming": ["Si–Si 2.63 Å, order 0.47", "Si–H 1.79 Å, order 0.32"], "other_bonds_between_the_two": ["Si–Si 2.49 Å, order 0.51"], "charge_on_the_first_reactants_atoms_e": -0.12, "structure_Å": "I 0.00 0.00 0.00; Si 0.41 0.17 2.51; H 1.85 -0.10 2.33; H 0.58 -0.04 4.07; I -0.37 2.41 2.97; Si -0.15 -1.68 4.07; H 1.25 -2.14 3.86; H -0.95 -2.91 3.75; H -0.58 -1.24 5.41; Si -1.95 -0.97 2.43; H -2.47 0.28 1.84; H -1.98 -2.14 1.54; H -2.75 -1.23 3.67"}]}], "rates": {"°C": [100, 200, 300, 400], "log10_rate_constant_cm3_per_molecule_and_s": {"ωB97M-V": [-49.4, -42.1, -37.3, -33.9], "PW6B95-D3(BJ)": [-45.8, -39.3, -35.0, -31.9], "PBE0-D3(BJ)": [-45.3, -38.9, -34.6, -31.6], "r²SCAN-D4": [-46.9, -40.1, -35.7, -32.5], "CCSD(T)": [-50.2, -42.7, -37.8, -34.4], "range": [4.9, 3.8, 3.2, 2.8]}, "ωB97M-V_log10_chance_per_collision": [-39.9, -32.6, -27.9, -24.5], "ωB97M-V_limited_at_300_°C_by": "a saddle", "ωB97M-V_tunnelling_factor_at_the_highest_saddle": [1.0, 1.0, 1.0, 1.0]}, "run_times": ["search over shapes, conformers and spins, with the learned potential OrbMol-v2, 4 runs (5 to 8 atoms): 13 to 16 s each on 4 vCPUs (AMD EPYC, Intel Xeon).", "ωB97X-D3(BJ) relaxations and vibrations, and single points in four functionals, in PySCF, 3 runs (5 to 8 atoms): 24 to 118 s each on 4 vCPUs (AMD EPYC).", "ωB97X-D3(BJ) relaxations and vibrations, and single points in four functionals, in PySCF (8 atoms): 258 s on 8 vCPUs (AMD EPYC).", "search for a reaction's path, with the learned potential OrbMol-v2, 2 runs (13 atoms): 261 to 476 s each on 16 vCPUs (AMD EPYC).", "ωB97X-D3(BJ) saddle search and vibrations, and single points in four functionals, in PySCF (13 atoms): 2,165 s on 8 vCPUs (AMD EPYC).", "CCSD(T) in a triple-zeta basis, and MP2 in that and a quadruple-zeta one, in PySCF (13 atoms): 1,922 s on 16 vCPUs (AMD EPYC).", "CCSD(T) in a triple-zeta basis, and MP2 in that and a quadruple-zeta one, in PySCF, 2 runs (5 to 8 atoms): 122 to 386 s each on 8 vCPUs (AMD EPYC).", "CCSD(T) in a triple-zeta basis, and MP2 in that and a quadruple-zeta one, in PySCF, 2 runs (5 to 8 atoms): 38 to 59 s each on 4 vCPUs (AMD EPYC)."]}